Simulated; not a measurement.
{"property": "migration barrier, by several methods", "host": "C", "host_structure": "diamond-cubic", "defect": "interstitial Ge", "charge": 0, "unpaired_electrons": 2, "definition": "The highest point of the lowest path that was found on which the guest can travel without end in at least one direction, counted from the defect's lowest form (a form is a relaxed local minimum), at a fixed charge and spin. As for diffusion in equilibrium, the path needn't pass through that form, though a guest that starts there has to get out of it first. The guest may take a host atom's site while that atom stays beside it (within 3.3 Å for the lowest form, unless the path has a lower one, and about 4.7 Å on the way, or 0.3 Å more in the larger cell). It leaves out the energy to form the defect, and any trapping at others. That path is r²SCAN's, for travel in all three dimensions. A rough first look in r²SCAN tried the charges +4, +2 and 0. This one was taken as the lowest of those over part of the gap. It needn't be the stable one at a given Fermi level.", "in_every_method": "The structures are r²SCAN's, in fixed supercells on the host's r²SCAN lattice, and the other methods' values are at those. A method shares the doubts of those that it builds on. There is no zero-point, thermal or spin–orbit term, and the two functionals have no added dispersion term. The number of unpaired electrons is held.", "check_against_measurements": "The measured barriers were of guests and vacancies, mostly in silicon, all under 2.1 eV, and none of a halogen. RPA+ and CCSD(T) came no nearer than r²SCAN. The search can miss a lower form or path, which no later method would mend, and a measured barrier can include trapping or be along a harder direction.", "methods": [{"method": "r²SCAN", "program": "dft", "how": "Plane-wave PAW DFT, on the host's r²SCAN lattice, with the supercell fixed and all atoms free. Forms were relaxed from many starts and joined by climbing-image elastic bands, in r²SCAN at 420 eV, in 128 sites with one mean-value k-point. The search then went on from its low forms and hops in 432 sites with the Γ point. In all it took 309 relaxations and 319 bands in r²SCAN. r²SCAN's barrier is from single points on the deciding structures, at 520 eV with one mean-value k-point. Those runs were made earlier, and aren't among the times below.", "known_error": "It missed 20 measured barriers in covalent semiconductors by 0.11 eV on average (at worst 0.75 too low).", "doubts": ["Some of these results are doubtful; see the notes after them."], "barrier_eV": 7.82, "notes_on_the_results": {"doubts": ["If the spin changes on the way, to 0 unpaired electrons, the barrier in r²SCAN could be as low as 7.22 eV, or lower if opposite spins part. The crossing between the spins wasn't calculated.", "If the spin changes on the way, to 0 unpaired electrons, the barrier in HSE06 could be as low as 7.20 eV, or lower if opposite spins part. The crossing between the spins wasn't calculated. That was in the earlier runs, in which HSE06 also relaxed the structures."]}}, {"method": "HSE06", "program": "dft", "how": "r²SCAN's value, plus the change from r²SCAN to HSE06 in self-consistent single points, in 128 sites at 520 eV with one mean-value k-point.", "known_error": "It missed 20 measured barriers in covalent semiconductors by 0.14 eV on average (at worst 0.76 too low).", "barrier_eV": 7.9}, {"method": "RPA+ on r²SCAN's orbitals", "program": "dft", "how": "r²SCAN's value, plus the change from r²SCAN to exact exchange with random-phase correlation and a local short-range correction, evaluated once on r²SCAN's orbitals. That is for the whole cell of 128 sites at 500 eV, without the cores' correlation, at the one k-point (½, ½, 0).", "known_error": "It missed 19 measured barriers in covalent semiconductors by 0.11 eV on average (at worst 0.78 too low). Another k-point moved its change by up to 0.24 eV in a test with a small gap, and by 0.03 or less in four others.", "doubts": ["Some of these results are doubtful; see the notes after them."], "barrier_eV": 7.9, "each_run_with_its_scf": ["21.3 minutes on 32 vCPUs, with 29 GiB", "24.1 minutes on 32 vCPUs, with 29 GiB"], "notes_on_the_results": {"doubts": ["The program warned of lost_moment, as given below."]}}, {"method": "RPA+ on HSE06's orbitals", "program": "dft", "how": "HSE06's value, plus the change from HSE06 to exact exchange with random-phase correlation and a local short-range correction, evaluated once on HSE06's orbitals. That is for the whole cell of 128 sites at 500 eV, without the cores' correlation, at the one k-point (½, ½, 0).", "known_error": "It missed 20 measured barriers in covalent semiconductors by 0.11 eV on average (at worst 0.77 too low). Other k-points moved its change by up to 0.05 eV in five hops in Si and Ge.", "doubts": ["Some of these results are doubtful; see the notes after them."], "barrier_eV": 7.93, "each_run_with_its_scf": ["26.9 minutes on 32 vCPUs, with 37 GiB", "26.0 minutes on 32 vCPUs, with 37 GiB"], "notes_on_the_results": {"doubts": ["The program warned of lost_moment, as given below."]}}, {"method": "CCSD(T) embedded in RPA+", "program": "dft", "how": "The value in RPA+ on HSE06's orbitals, plus the change when coupled cluster with singles, doubles and perturbative triples replaces it for a region around the defect, in the same cell and at the same k-point. It keeps about 8 to 11 virtual natural orbitals for each occupied one, with an MP2 correction for more. The rest of the crystal stays in RPA+.", "known_error": "It missed 20 measured barriers in covalent semiconductors by 0.11 eV on average (at worst 0.73 too low). A larger region or more virtual orbitals moved it by up to 0.03 eV in five simple closed-shell hops.", "why_null": "It wasn't run, since a region of whole shells, with all the nearest neighbours of the atoms that change, would have over about 33 occupied orbitals, the limit that was set for these machines' memory.", "barrier_eV": null}], "warnings_in_those_runs": {"lost_moment": "An atom or the cell lost its initial magnetic moment."}, "structures": {"about": "r²SCAN's places in the smaller cell, in Å, of the atoms near the change, at the minimum and then at the saddle, where like atoms are paired by nearness. The saddle needn't lie beside the minimum, so the arrows needn't show a single hop, and an atom's periodic image may be nearer to the guest than the place that is shown.", "unit_cell_ang": [[3.56, 0.0, 0.0], [0.0, 3.56, 0.0], [0.0, 0.0, 3.56]], "supercell_ang": [[0.0, 7.12, 7.12], [7.12, 0.0, 7.12], [7.12, 7.12, 0.0]], "atoms": ["Ge 0.00 0.00 0.00 → 0.10 0.55 -0.43", "C -0.95 1.08 -1.04 → -1.79 0.12 -0.81", "C -1.76 -1.76 0.66 → -1.13 -0.75 0.06", "C -1.61 -1.61 -0.62 → -1.86 -1.90 -0.17", "C -0.89 -0.89 1.28 → -0.74 -0.63 1.32", "C -1.75 0.16 -1.93 → -1.56 0.20 -2.15", "C -2.67 -2.68 1.10 → -2.59 -2.62 0.90", "C -2.62 -0.74 -1.11 → -2.85 -0.93 -0.79", "C 0.07 1.89 -1.81 → 0.21 1.87 -1.82", "C -1.73 1.89 -0.02 → -1.81 1.79 0.07", "C 1.08 -0.95 -1.04 → 1.07 -0.88 -1.05", "C 1.07 1.07 0.99 → 1.06 1.11 0.99", "C -3.45 0.06 -0.03 → -3.61 0.04 0.10", "C -3.54 -1.71 1.87 → -3.47 -1.69 1.79", "C -1.71 -3.53 1.87 → -1.69 -3.47 1.78", "C -2.58 0.96 0.89 → -2.67 0.97 1.00", "C -0.74 -2.62 -1.11 → -0.85 -2.66 -0.98", "C -1.73 0.12 1.92 → -1.73 0.17 1.97", "C 0.11 -1.73 1.92 → 0.09 -1.67 1.87", "C -2.61 1.00 -2.75 → -2.59 1.00 -2.78", "C 1.89 1.89 0.02 → 1.93 1.92 0.02", "C -0.80 2.76 -2.68 → -0.79 2.72 -2.65", "C -2.61 2.77 -0.89 → -2.59 2.70 -0.88", "C 1.88 0.07 -1.81 → 1.94 0.05 -1.86", "C -0.79 -0.79 -2.75 → -0.76 -0.82 -2.79", "C -2.63 -0.79 2.75 → -2.60 -0.80 2.73", "C 0.97 2.75 -0.89 → 1.03 2.78 -0.91", "C -0.79 -2.63 2.75 → -0.80 -2.60 2.71", "C 0.16 -1.74 -1.93 → 0.09 -1.73 -1.86", "C -3.46 -3.45 0.02 → -3.47 -3.48 0.00", "C 0.97 0.97 -2.69 → 1.04 0.98 -2.73", "C -0.81 2.75 0.88 → -0.82 2.72 0.90", "C 1.89 -1.73 -0.03 → 1.86 -1.68 -0.03", "C 0.06 -3.44 -0.03 → 0.06 -3.46 -0.02", "C -3.48 1.87 -1.79 → -3.47 1.83 -1.79", "C 1.88 0.09 1.81 → 1.87 0.10 1.78", "C 0.09 1.89 1.80 → 0.10 1.91 1.83", "C -3.51 -1.69 -1.86 → -3.54 -1.68 -1.83", "C -4.36 0.97 -0.90 → -4.39 0.96 -0.87", "C 2.75 0.97 -0.89 → 2.78 0.97 -0.90", "C -4.35 -0.83 0.89 → -4.43 -0.83 0.95", "C -1.70 1.87 -3.58 → -1.69 1.89 -3.61", "C -0.82 -4.35 0.89 → -0.81 -4.36 0.88", "C -1.70 3.64 -1.77 → -1.68 3.60 -1.76", "C 0.96 -2.58 0.89 → 0.93 -2.54 0.87", "C 0.09 0.09 -3.61 → 0.12 0.08 -3.63", "C -1.70 -1.70 3.61 → -1.70 -1.71 3.59", "C 0.09 3.64 0.00 → 0.08 3.62 -0.01", "C 2.75 -0.81 0.88 → 2.74 -0.79 0.87", "C -0.81 1.00 2.72 → -0.81 1.04 2.76", "C 1.00 -0.81 2.72 → 1.00 -0.79 2.71", "C -1.69 -3.51 -1.86 → -1.70 -3.51 -1.84", "C -4.35 -2.57 -0.89 → -4.38 -2.59 -0.90", "C -2.57 -4.35 -0.89 → -2.59 -4.37 -0.90", "C -3.49 0.09 -3.59 → -3.49 0.09 -3.60"]}, "run_times": ["r²SCAN single point, in the DFT code, 2 runs (129 atoms): 10 to 13 s each on 16 vCPUs (AMD EPYC).", "HSE06 single point, in the DFT code, 2 runs (129 atoms): 55 to 56 s each on 16 vCPUs (AMD EPYC).", "RPA+ single point on r²SCAN's orbitals, in the DFT code, 2 runs (129 atoms): 1,280 to 1,447 s each on 32 vCPUs (AMD EPYC).", "RPA+ single point on HSE06's orbitals, in the DFT code, 2 runs (129 atoms): 1,562 to 1,615 s each on 32 vCPUs (AMD EPYC)."]}